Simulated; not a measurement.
{"property": "ideal tensile strength", "host": "InP", "host_structure": "zinc-blende", "load": "tension along [1 1 1]", "guest": "Bi on 1 of 8 P sites", "cell": "In8P7Bi", "series": ["The ideal strength of zinc-blende InP in tension along [1 1 1], with a guest on 1 of 8 P sites", "The ideal strength of zinc-blende InP in tension along [1 1 1], by its share of Bi on P sites"], "definition": "The crystal is stretched along [1 1 1], which is z, with its atoms and the other five stresses relaxed. The x axis is along [1 -1 0]. The guests form an ordered, neutral superlattice, whether or not so much would dissolve. Its planes of guests can set the peak, so a random solution's strength may be quite different. The ideal strength is the first peak of the true stress against the engineering strain, along a path that keeps the cell's periodicity and the symmetry that the load leaves. It is an upper bound for a crystal with no defects, and real ones usually fail far below it.", "method": "r²SCAN, PBEsol and RPBE each relaxed the crystal and followed its own path, in VASP 6.6.1 (a patched build), in a cell of 16 atoms with 216 k-points and Gaussian smearing of 0.1 eV. All values are from plane waves to 600 eV and the PAW datasets In_d_GW, P_h and Bi_d_GW. Stresses were corrected for the basis's Pulay stress. An optimiser of ours relaxed whatever the load's symmetry leaves free, until what was left should change the stress by about 1% or 0.02 GPa, though a point, even the peak, can be some 6% high where the crystal is about to give way. The highest point was then nudged, within that symmetry, and relaxed again more tightly. A fall of under 2% or 0.1 GPa isn't counted as a peak. The peak is the highest calculated point, so its strain can be off by half a step, and its stress can be about 2% low. HSE06 is a single point at r²SCAN's peak, on 8 k-points. Its stress is the slope of its energy along that path, with r²SCAN's change to the finer mesh added, so it only estimates its own peak. The runs had no spin, and at the highest stress a start from parallel moments found no lower state. With no load, the cell was also relaxed from a shake, which found nothing over 0.015 eV lower. It was then relaxed with each unlike bond of the guest pulled open by 1 Å, which found nothing over 0.01 eV lower. The pure host's path, on its own usual k-mesh, was tested near its highest stress, and further back if it was unstable there. The test took the phonons by finite displacements (Phonopy), at the 16 wavevectors of a supercell of 32 atoms with 54 k-points, and long waves in every direction from the elastic constants under that stress. It misses instabilities at other wavevectors, and any that has healed by that strain. Wavevectors are in the conventional cell's reciprocal vectors. Gaps are those on the k-mesh. There is no spin–orbit coupling, zero-point motion or temperature.", "known_errors": "Values of this sort haven't been checked against measurements. In a sample of cases, a finer k-mesh with less smearing moved most peaks by under 1%, but several metals' by up to 7%. Where a curve pauses, the mesh can also decide whether that pause counts as the first peak, and so change the value severalfold. Single points in a second code, our DFT code, on the same structures gave most peak stresses within 2%, and all over 1 GPa within 6%. Where PBEsol's peak was estimated in the same way as HSE06's, as a test, it missed that functional's own by 1% at the median, but by over 10% in a few cases. ", "doubts": ["Some of these results are doubtful; see the notes after them."], "peak_stress_GPa": {"r2SCAN": 10.6, "PBEsol": 10.5, "RPBE": 7.64, "HSE06": 10.7}, "agreement": "The methods span 3.06 GPa, or 31% of their mean size.", "strain_at_the_peak_percent": {"r2SCAN": 15.0, "PBEsol": 16.0, "RPBE": 13.3}, "how_the_path_ends": {"r2SCAN, PBEsol and RPBE": "The stress passes through a smooth peak."}, "earlier_instability": "Whether a distortion that the path forbids sets in earlier wasn't tested. In r²SCAN, in the pure host, no tested phonon or long wave is clearly unstable at a strain of 15.0%, where the stress is 99% of its highest.", "pure_host_peak_stress_on_the_same_k_points_GPa": {"r2SCAN": 12.6, "PBEsol": 12.5, "RPBE": 9.3}, "change_from_the_pure_host_percent": {"r2SCAN": -15.9, "PBEsol": -16.4, "RPBE": -17.8}, "agreement_on_the_change": "The methods agree on the sign. They span 1.9 percentage points, or 11% of their mean size.", "unstrained_crystal": {"space_group": "F-43m (216)", "conventional_cell_to_which_the_indices_refer_as_a_mean_over_the_supercell": {"r2SCAN": {"a_ang": 6.011}, "PBEsol": {"a_ang": 5.983}, "RPBE": {"a_ang": 6.133}}, "volume_that_the_guest_adds_good_to_about_1_r2SCAN_ang3": 22.3, "structure_r2SCAN": {"cell_ang": [[-4.25, -2.454, 6.941], [4.25, -2.454, 6.941], [0.0, 4.908, 6.941]], "atoms_ang": ["In 0.000 0.000 -0.167", "In 0.000 2.612 3.526", "P 0.000 2.447 6.078", "In 2.262 -1.306 3.526", "P 2.119 -1.223 6.078", "In 2.135 1.232 6.937", "P 2.119 1.223 9.538", "In -2.262 -1.306 3.526", "P -2.119 -1.223 6.078", "In -2.135 1.232 6.937", "P -2.119 1.223 9.538", "In 0.000 -2.465 6.937", "P 0.000 -2.447 9.538", "In 0.000 0.000 10.423", "P 0.000 0.000 13.014", "Bi 0.000 0.000 2.603"]}}, "path_r2SCAN": {"columns": ["strain_percent", "stress_GPa", "energy_meV_per_atom", "volume_change_percent", "strain_along_x_percent", "strain_along_y_percent", "the_In–P_bond_that_stretches_most_ang", "gap_eV"], "rows": ["0.0 | 0.0 | 0.0 | 0.0 | 0.0 | 0.0 | 2.601 | 0.21", "1.0 | 1.0 | 0.8 | 0.6 | -0.2 | -0.2 | 2.616 | 0.16", "2.5 | 2.47 | 5.2 | 1.4 | -0.5 | -0.5 | 2.639 | 0.07", "5.0 | 4.82 | 20.5 | 2.9 | -1.0 | -1.0 | 2.684 | 0.0", "7.5 | 6.97 | 45.0 | 4.4 | -1.4 | -1.4 | 2.739 | 0.0", "10.0 | 8.77 | 77.4 | 6.2 | -1.7 | -1.7 | 2.807 | 0.0", "12.5 | 10.0 | 116.0 | 8.2 | -1.9 | -1.9 | 2.901 | 0.0", "15.0 | 10.6 | 158.2 | 10.3 | -2.1 | -2.1 | 3.024 | 0.0", "16.2 | 10.6 | 179.7 | 11.5 | -2.1 | -2.1 | 3.097 | 0.0", "17.5 | 10.2 | 200.8 | 12.8 | -2.0 | -2.0 | 3.204 | 0.0"]}, "path_PBEsol_strain_percent_and_stress_GPa": "0.0 0.01; 1.0 0.93; 2.5 2.33; 5.0 4.59; 7.5 6.66; 10.0 8.41; 12.5 9.7; 15.0 10.4; 16.0 10.5; 17.5 10.3; 20.0 6.44", "path_RPBE_strain_percent_and_stress_GPa": "0.0 0.0; 1.0 0.83; 2.5 2.05; 5.0 3.95; 7.5 5.58; 10.0 6.85; 12.5 7.59; 13.3 7.64; 15.0 7.44", "at_the_highest_stress_r2SCAN": {"space_group": "R3m (160)", "stresses_xx_yy_zz_yz_xz_xy_GPa_tension_positive": [-0.01, -0.01, 10.6, 0.0, 0.0, 0.0], "bonds_in_the_cell_with_their_lengths_unstrained_and_here_ang": ["1 In–P: 2.59 to 3.01", "3 In–P: 2.60 to 3.02", "3 In–P: 2.56 to 2.82", "1 In–Bi: 2.77 to 3.01", "3 In–Bi: 2.77 to 2.83", "6 In–P: 2.56 to 2.59", "6 In–P: 2.60 to 2.62", "3 In–P: 2.56 to 2.57", "3 In–P: 2.59 to 2.59", "3 In–P: 2.60 to 2.60"], "structure": {"cell_ang": [[-4.162, -2.403, 7.982], [4.162, -2.403, 7.982], [0.0, 4.806, 7.982]], "atoms_ang": ["In 0.000 0.000 -0.187", "In 0.000 2.516 4.128", "P 0.000 2.380 6.941", "In 2.179 -1.258 4.128", "P 2.061 -1.190 6.941", "In 2.099 1.212 7.984", "P 2.095 1.210 11.008", "In -2.179 -1.258 4.128", "P -2.061 -1.190 6.941", "In -2.099 1.212 7.984", "P -2.095 1.210 11.008", "In 0.000 -2.423 7.984", "P 0.000 -2.420 11.008", "In 0.000 0.000 11.951", "P 0.000 0.000 14.957", "Bi 0.000 0.000 2.825"]}}, "gaps_there_on_HSE06's_mesh_eV": {"HSE06": 0.0, "r2SCAN": 0.0}, "notes_on_the_results": {"doubts": ["HSE06's estimate is rough, since on its coarser k-mesh the same estimate of r²SCAN's own stress is 6% off."]}, "run_times": ["r²SCAN relaxation of the crystal, in VASP, 2 runs (2 atoms): 41 to 186 s each on 16 vCPUs (AMD EPYC, Intel Xeon).", "r²SCAN relaxations of the crystal with its guest, in VASP (16 atoms): 1,177 s on 32 vCPUs (AMD EPYC).", "r²SCAN relaxation of the crystal, in VASP (16 atoms): 1,690 s on 32 vCPUs (AMD EPYC).", "r²SCAN relaxations along the path, in VASP, 3 runs (16 atoms): 1,307 to 2,098 s each on 32 vCPUs (AMD EPYC, Intel Xeon).", "r²SCAN relaxations along the path, in VASP, 3 runs (2 atoms): 285 to 1,299 s each on 16 vCPUs (AMD EPYC).", "r²SCAN phonons and stiffness of the unstrained crystal, in VASP (32 atoms): 2,566 s on 32 vCPUs (AMD EPYC).", "r²SCAN phonons and stiffness of the strained crystal, in VASP (32 atoms): 4,723 s on 32 vCPUs (AMD EPYC).", "r²SCAN single point at the peak, and a trial of moments, in VASP (16 atoms): 1,140 s on 32 vCPUs (AMD EPYC).", "HSE06 single point at the peak, in VASP (16 atoms): 2,575 s on 32 vCPUs (AMD EPYC).", "r²SCAN single point at the peak, in VASP (16 atoms): 130 s on 32 vCPUs (AMD EPYC).", "PBEsol relaxation of the crystal, in VASP (16 atoms): 232 s on 32 vCPUs (AMD EPYC).", "PBEsol relaxations along the path, in VASP, 3 runs (16 atoms): 787 to 1,952 s each on 32 vCPUs (AMD EPYC, Intel Xeon).", "PBEsol relaxation of the crystal, in VASP (2 atoms): 33 s on 16 vCPUs (AMD EPYC).", "PBEsol relaxations along the path, in VASP (2 atoms): 421 s on 16 vCPUs (AMD EPYC).", "RPBE relaxation of the crystal, in VASP (16 atoms): 364 s on 32 vCPUs (AMD EPYC).", "RPBE relaxations along the path, in VASP, 3 runs (16 atoms): 850 to 1,824 s each on 32 vCPUs (AMD EPYC, Intel Xeon).", "RPBE relaxation of the crystal, in VASP (2 atoms): 25 s on 16 vCPUs (Intel Xeon).", "RPBE relaxations along the path, in VASP (2 atoms): 306 s on 16 vCPUs (AMD EPYC)."]}